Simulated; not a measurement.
{"formula": "FrRbSb3", "space_group": "Fmmm", "property": "Bader charges", "method": {"name": "r²SCAN+rVV10, with Bader's analysis of the density", "program": "our DFT code", "known_error": "In our tests on over 100 crystals, our DFT code's and VASP's mean charges of an element differed by 0.01 e in the median, and by about 0.3 e at most, in perchlorates, where our DFT code's match a calculation with all the electrons."}, "notes": ["Sites are numbered by element in the order of the structure's list, and are given only where an element's atoms differ by 0.05 e or more.", "A Bader charge is not an oxidation state: in a salt it's usually smaller, and in an alloy it also counts how the atoms share the space.", "Our own script averages the atoms' charges, and gives any maximum of the density on a bond between two like atoms of a non-metal or metalloid to those atoms.", "The values leave out spin–orbit coupling.", "The remaining notes are on the crystal's structure and ground state.", "Nearly all the compounds of Fr from which the hull is built are copies of like elements' compounds, so a missing competing phase is likelier than usual."], "caution": "The crystal's structure or ground state is in some doubt; see the notes after the results.", "structure": {"cell": {"a": 9.247, "b": 11.248, "c": 17.504}, "sites": [["Fr", "8f", 0.25, 0.25, 0.25], ["Rb", "8h", 0, 0.2395, 0], ["Sb", "8i", 0, 0, 0.1552], ["Sb", "16n", 0.2647, 0, 0.0794]], "relaxed_in": "r²SCAN+rVV10", "starting_structure": "a guess, made by putting other elements into another crystal's structure, with its cell estimated from like compounds, by learned potentials and a fit to DFT's volumes"}, "values": {"mean_charges_e": {"Fr": 0.73, "Rb": 0.76, "Sb": -0.5}, "charges_of_unlike_sites_e": {"Sb1": -0.55, "Sb2": -0.47}, "mean_basin_volumes_Å3": {"Fr": 48.4, "Rb": 30.9, "Sb": 49.1}}, "ground_state": {"method": "r²SCAN+rVV10", "program": "our DFT code", "energy_above_hull_meV_per_atom": 24, "magnetic_order": "none"}, "notes_on_the_results": {"notes": ["The remaining notes are on the crystal's structure and ground state.", "In r²SCAN+rVV10, a gap as narrow as this crystal's is often half the real one, or less."]}, "run_times": {"this_property": ["Our DFT code, r²SCAN+rVV10 single point with Bader charges (10 atoms, 96 k-points): 2.1 min on 4 vCPUs (Intel Xeon)."]}}